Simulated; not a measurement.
{"material": "Pna2₁ CdP₂(100) on P4/nmm PrOBr(001)", "family": "junctions of semiconductors and insulators", "design": {"substrate": "PrOBr", "film": "CdP2", "fit": 1}, "method": "One abrupt interface between two stoichiometric slabs in vacuum, at 0 K, with the film strained to the substrate. Indices are on the axes of each space group's standard setting. Each crystal was relaxed beforehand in r²SCAN+rVV10 in VASP. The learned potential PET-MAD ranked its faces and endings, and with D3 chose the arrangement, and but for magnetic metals and some other magnets set the film's thinning and inner displacements and each slab's far face, which DFT holds as they are. r²SCAN+rVV10 in our DFT code (PAW, 480 eV, dipole correction) relaxed up to 6 Å on each side of the interface, and the same atoms of each slab alone, for up to three pairs of endings. The values are those of the pair with the highest work of separation less the cost of its two cuts, which is the potential's less what the bare slabs gain in DFT. Band edges are those of the unstrained bulk crystals in HSE06, plus any spin–orbit shift from r²SCAN in VASP, lined up by the atoms' potentials in each slab's middle, and followed to the interface along any field there.", "check_against_measurements": {"summary": "The valence offsets were compared with published measurements on 103 pairs, whatever face was measured, and the conduction offsets on 40, many of them derived from measured gaps. They were 0.91 and 0.93 eV off (root mean square). Half of the valence offsets were within 0.38 eV, but 19 missed by over 1 eV, and the worst by 3.9 eV. Sorted afterwards, those with a face that is said to be made neutral by a partly filled plane, or with a warning of a field, did no better than predicting no change, and those with a gap of over 6 eV were about 1.2 eV off. The work and the dipole are unchecked. About a fifth of the library was added after this comparison: most of its magnets, ordered alloys and semimetals, every crystal of over 24 atoms, and those with Pr, Nd or a noble gas.", "properties": {"valence offset": {"bar": "missed, with a mean error in a change of 0.92 eV, against a bar of 0.35 and 1.76 for predicting no change", "least_change_taken_as_resolved": "0.95 eV"}, "conduction offset": {"bar": "missed, with a mean error in a change of 0.70 eV, against a bar of 0.35 and 1.42 for predicting no change", "least_change_taken_as_resolved": "0.95 eV"}}}, "warnings": ["The 4f electrons of Pr are held in the core, as for a trivalent atom, by pslibrary's PAW files with an added f projector that was set by agreement with VASP.", "In real PrOBr, 4f levels can lie inside this gap, which may then be narrower by over 1 eV, with a higher valence edge, and neither code has them.", "Nothing tests how far the two crystals would react in time, or whether this interface could be grown. Other faces, endings or oxygen contents can give very different values."], "substrate": {"formula": "PrOBr", "space_group": "P4/nmm", "lattice_lengths_A": [4.102, 4.102, 7.367], "face": "(001)", "cells_in_the_ending": 1, "outer_planes_before_relaxing": "Br, Pr at 1.5 Å, O₂ at 2.7 Å", "on_the_relaxed_bare_face": "each element's outermost atom lies at a depth of 0.0 Å for Br, 1.6 Å for Pr and 2.8 Å for O", "hse06_gap_eV": 5.38, "r2scan_rvv10_gap_without_spin_orbit_coupling_eV": 4.8, "spin_orbit_coupling_included": true, "bare_ionisation_energy_eV": 7.69, "bare_electron_affinity_eV": 2.32}, "film": {"formula": "CdP2", "space_group": "Pna2_1", "lattice_lengths_A": [9.919, 5.402, 5.17], "face": "(100)", "cells_in_the_ending": 1, "outer_planes_before_relaxing": "Cd, P at 0.3 Å, P₂ at 1.5 Å, P at 2.7 Å", "on_the_relaxed_bare_face": "each element's outermost atom lies at a depth of 0.0 Å for P and 0.2 Å for Cd", "note": "The lattice lengths are the unstrained crystal's, and the bare levels the strained film's.", "hse06_gap_eV": 2.12, "r2scan_rvv10_gap_without_spin_orbit_coupling_eV": 1.6, "spin_orbit_coupling_included": true, "bare_ionisation_energy_eV": 4.97, "bare_electron_affinity_eV": 2.86}, "fit": "5 cells of CdP₂(100) on 8 of PrOBr(001), with [02-1] along [110], in 134.6 Å² and 264 atoms; the film is strained by +0.4% and −4.0% in the plane and +1.8% along its normal", "values": {"valence_offset_eV": 3.13, "conduction_offset_eV": -0.13, "work_of_separation_J_per_m2": 0.24, "shortest_distance_across_A": 3.19, "interface_dipole_eV": 0.41, "alignment": "between types I and II, as the two conduction edges are nearly level"}, "standard_errors": {}, "definitions": {"valence_offset_eV": "The film's valence edge less the substrate's.", "conduction_offset_eV": "The film's conduction edge less the substrate's.", "work_of_separation_J_per_m2": "The energy to part the interface into two relaxed slabs, with the film still strained.", "shortest_distance_across_A": "The shortest distance between an atom of the substrate and one of the film.", "interface_dipole_eV": "How far joining raises the film's levels against the substrate's, from where a common vacuum level puts them."}, "search": ["the learned potential PET-MAD, with D3's dispersion, relaxed 32 placings, and has a work of separation of 0.33 J/m² for this one", "PrOBr ends, before relaxing and in one cell of its face, in Br, Pr at 1.5 Å, O₂ at 2.7 Å", "CdP₂ ends, before relaxing and in one cell of its face, in Cd, P at 0.3 Å, P₂ at 1.5 Å, P at 2.7 Å", "the potential has no spin, and was given La in place of Pr"], "other_endings": [], "bonding": "shortest distance across 3.19 Å (Cd–Br, the film's atom first); contacts within 1.17 times their covalent radii and 0.7 Å of both atoms' shortest: none", "structure": {"cell_A": [[8.205, 8.205, 0.0], [-8.205, 8.205, 0.0], [0.0, 0.0, 56.0]], "symbols": "Br Pr O O Pr Br Br Pr O O Pr Br Br Pr O O Pr Br Br Pr O O Pr Br Br Pr O O Pr Br Br Pr O O Pr Br Br Pr O O Pr Br Br Pr O O Pr Br Br Pr O O Pr Br Br Pr O O Pr Br Br Pr O O Pr Br Br Pr O O Pr Br Br Pr O O Pr Br Br Pr O O Pr Br Br Pr O O Pr Br Br Pr O O Pr Br Br Pr O O Pr Br Br Pr O O Pr Br Br Pr O O Pr Br Br Pr O O Pr Br Br Pr O O Pr Br Br Pr O O Pr Br Br Pr O O Pr Br Br Pr O O Pr Br Cd P P P P Cd Cd P P P P Cd Cd P P P P Cd Cd P P P P Cd Cd P P P P Cd Cd P P P P Cd Cd P P P P Cd Cd P P P P Cd Cd P P P P Cd Cd P P P P Cd Cd P P P P Cd Cd P P P P Cd Cd P P P P Cd Cd P P P P Cd Cd P P P P Cd Cd P P P P Cd Cd P P P P Cd Cd P P P P Cd Cd P P P P Cd Cd P P P P Cd", "substrate_atoms": 144, "positions_from_the_learned_potential_A": [[-2.05, 4.1, 7.46], [-4.1, 6.15, 9.07], [-4.1, 4.1, 10.28], [-2.05, 6.15, 10.28], [-2.05, 4.1, 11.5], [-4.1, 6.15, 13.01], [-2.05, 4.1, 15.02], [-4.1, 6.15, 16.51], [-4.1, 4.1, 17.7], [-2.05, 6.15, 17.7], [-2.05, 4.1, 18.88], [-4.1, 6.15, 20.37], [-2.05, 4.1, 22.39], [-4.11, 6.17, 23.84], [-4.1, 4.13, 25.05], [-2.04, 6.15, 25.11], [-2.09, 4.12, 26.29], [-4.22, 6.14, 27.91], [-2.05, 8.21, 7.46], [-4.1, 10.25, 9.07], [-4.1, 8.21, 10.28], [-2.05, 10.26, 10.28], [-2.05, 8.21, 11.5], [-4.1, 10.26, 13.01], [-2.05, 8.2, 15.02], [-4.1, 10.26, 16.51], [-4.1, 8.2, 17.7], [-2.05, 10.26, 17.7], [-2.05, 8.2, 18.88], [-4.1, 10.26, 20.37], [-2.05, 8.2, 22.39], [-4.12, 10.25, 23.9], [-4.11, 8.21, 25.13], [-2.06, 10.24, 25.11], [-2.04, 8.19, 26.28], [-4.09, 10.12, 28.08], [-6.15, 8.21, 7.46], [0.0, 2.05, 9.07], [-8.2, 8.21, 10.28], [-6.15, 10.26, 10.28], [-6.15, 8.21, 11.5], [0.0, 2.05, 13.01], [-6.15, 8.2, 15.02], [0.0, 2.05, 16.51], [0.0, 0.0, 17.7], [2.05, 2.05, 17.7], [-6.15, 8.2, 18.88], [0.0, 2.05, 20.37], [-6.15, 8.2, 22.39], [0.01, 2.07, 23.9], [0.0, 0.02, 25.14], [2.05, 2.05, 25.2], [-6.16, 8.16, 26.33], [-0.19, 2.13, 28.09], [2.05, 4.1, 7.46], [0.0, 6.15, 9.07], [0.01, 4.1, 10.28], [2.06, 6.15, 10.28], [2.05, 4.1, 11.5], [0.0, 6.15, 13.01], [2.05, 4.1, 15.02], [0.0, 6.15, 16.51], [0.0, 4.1, 17.7], [2.05, 6.15, 17.7], [2.05, 4.1, 18.88], [0.0, 6.15, 20.37], [2.05, 4.1, 22.39], [0.01, 6.14, 23.86], [0.02, 4.11, 25.17], [2.08, 6.13, 25.12], [2.06, 4.12, 26.35], [0.15, 6.25, 27.95], [2.05, 8.21, 7.46], [0.0, 10.25, 9.07], [0.01, 8.21, 10.28], [2.06, 10.26, 10.28], [2.05, 8.21, 11.5], [-0.0, 10.26, 13.01], [2.05, 8.2, 15.02], [-0.0, 10.26, 16.51], [0.0, 8.2, 17.7], [2.05, 10.26, 17.7], [2.05, 8.2, 18.88], [-0.0, 10.26, 20.37], [2.05, 8.2, 22.39], [-0.01, 10.24, 23.82], [0.0, 8.18, 25.06], [2.05, 10.26, 25.01], [2.07, 8.23, 26.23], [0.08, 10.13, 27.77], [2.05, 12.31, 7.46], [0.0, 14.36, 9.07], [0.01, 12.31, 10.28], [-6.15, 6.15, 10.28], [2.05, 12.31, 11.5], [0.0, 14.36, 13.01], [2.05, 12.31, 15.02], [0.0, 14.36, 16.51], [0.0, 12.31, 17.7], [2.05, 14.36, 17.7], [2.05, 12.31, 18.88], [0.0, 14.36, 20.37], [2.05, 12.31, 22.39], [-0.01, 14.37, 23.84], [-0.01, 12.3, 25.05], [2.04, 14.37, 25.07], [2.04, 12.31, 26.23], [-0.03, 14.22, 27.92], [-2.05, 12.31, 7.46], [4.11, 6.15, 9.07], [-4.1, 12.31, 10.28], [-2.05, 14.36, 10.28], [-2.05, 12.31, 11.5], [4.1, 6.15, 13.01], [-2.05, 12.31, 15.02], [4.1, 6.15, 16.51], [4.1, 4.1, 17.7], [6.15, 6.15, 17.7], [-2.05, 12.31, 18.88], [4.1, 6.15, 20.37], [-2.05, 12.31, 22.39], [4.11, 6.14, 23.86], [-4.1, 12.29, 25.17], [-2.04, 14.35, 25.1], [-2.01, 12.3, 26.29], [4.26, 6.26, 27.95], [6.15, 8.21, 7.46], [4.11, 10.25, 9.07], [4.11, 8.21, 10.28], [-2.05, 2.05, 10.28], [6.15, 8.21, 11.5], [4.1, 10.26, 13.01], [6.15, 8.2, 15.02], [4.1, 10.26, 16.51], [4.1, 8.2, 17.7], [-2.05, 2.05, 17.7], [6.15, 8.2, 18.88], [4.1, 10.26, 20.37], [6.15, 8.2, 22.39], [4.11, 10.27, 23.82], [4.13, 8.2, 25.07], [-2.04, 2.07, 25.1], [6.15, 8.22, 26.28], [4.01, 10.38, 27.77], [3.36, 8.94, 48.31], [1.13, 7.77, 48.54], [1.8, 6.22, 47.17], [5.11, 7.56, 47.14], [3.62, 6.51, 45.97], [-3.45, 12.45, 45.57], [3.11, 7.49, 43.71], [1.97, 9.79, 43.33], [1.76, 5.96, 42.15], [5.1, 7.77, 42.11], [2.97, 4.58, 40.94], [5.25, 5.73, 40.55], [3.61, 9.01, 38.66], [1.33, 7.86, 38.27], [1.81, 6.13, 37.1], [5.04, 7.6, 37.06], [3.61, 6.51, 35.89], [-3.46, 12.42, 35.5], [3.07, 7.52, 33.64], [1.95, 9.8, 33.22], [1.78, 5.93, 32.06], [5.12, 7.82, 32.13], [2.77, 4.47, 30.73], [5.0, 5.69, 30.79], [1.72, 4.02, 48.31], [-0.52, 2.85, 48.54], [0.16, 1.3, 47.17], [-4.74, 10.84, 47.14], [-6.23, 9.8, 45.97], [-5.1, 7.52, 45.57], [1.47, 2.57, 43.71], [0.33, 4.87, 43.33], [0.12, 1.03, 42.15], [-4.75, 11.05, 42.11], [-6.88, 7.86, 40.94], [-4.59, 9.01, 40.55], [1.97, 4.09, 38.66], [-0.31, 2.94, 38.27], [0.17, 1.2, 37.1], [-4.81, 10.88, 37.06], [-6.24, 9.79, 35.89], [-5.1, 7.5, 35.5], [1.46, 2.62, 33.66], [0.31, 4.87, 33.25], [0.19, 1.03, 32.11], [-4.78, 11.12, 32.07], [-7.01, 7.85, 30.72], [-4.73, 9.0, 30.72], [0.08, 15.5, 48.31], [6.05, 6.13, 48.54], [-1.48, 12.79, 47.17], [1.83, 14.12, 47.14], [0.33, 13.08, 45.97], [1.47, 10.81, 45.57], [-0.17, 14.06, 43.71], [6.89, 8.15, 43.33], [-1.53, 12.52, 42.15], [1.81, 14.33, 42.11], [-0.31, 11.14, 40.94], [1.97, 12.3, 40.55], [0.33, 15.58, 38.66], [-1.95, 14.42, 38.27], [-1.47, 12.69, 37.1], [1.76, 14.16, 37.06], [0.32, 13.08, 35.89], [1.46, 10.78, 35.5], [-0.13, 14.09, 33.63], [6.95, 8.14, 33.28], [-1.51, 12.54, 32.12], [1.83, 14.45, 32.01], [-0.55, 11.14, 30.74], [1.75, 12.25, 30.8], [-1.56, 10.58, 48.31], [-3.8, 9.41, 48.54], [-3.12, 7.86, 47.17], [0.18, 9.2, 47.14], [-1.31, 8.15, 45.97], [-0.17, 5.88, 45.57], [-1.81, 9.14, 43.71], [-2.96, 11.43, 43.33], [-3.17, 7.6, 42.15], [0.17, 9.41, 42.11], [-1.95, 6.22, 40.94], [0.33, 7.37, 40.55], [-1.31, 10.65, 38.66], [-3.6, 9.5, 38.27], [-3.11, 7.77, 37.1], [0.12, 9.24, 37.06], [-1.32, 8.15, 35.89], [-0.18, 5.86, 35.5], [-1.81, 9.16, 33.62], [-2.97, 11.43, 33.27], [-3.11, 7.57, 32.07], [0.14, 9.51, 31.99], [-2.14, 6.13, 30.73], [0.11, 7.31, 30.74], [-3.2, 5.66, 48.31], [2.77, 12.69, 48.54], [3.44, 11.15, 47.17], [-1.46, 4.28, 47.14], [-2.95, 3.23, 45.97], [6.39, 9.17, 45.57], [-3.46, 4.21, 43.71], [-4.6, 6.51, 43.33], [3.4, 10.88, 42.15], [-1.47, 4.49, 42.11], [4.61, 9.5, 40.94], [-1.31, 2.45, 40.55], [-2.95, 5.73, 38.66], [2.97, 12.78, 38.27], [3.45, 11.05, 37.1], [-1.53, 4.32, 37.06], [-2.96, 3.23, 35.89], [6.39, 9.14, 35.5], [-3.46, 4.23, 33.61], [-4.59, 6.52, 33.24], [3.46, 10.83, 32.05], [-1.48, 4.54, 32.02], [4.49, 9.35, 30.77], [-1.47, 2.35, 30.73]], "relaxed_positions_A": [[-2.05, 4.1, 7.46], [-4.1, 6.15, 9.07], [-4.1, 4.1, 10.28], [-2.05, 6.15, 10.28], [-2.05, 4.1, 11.5], [-4.1, 6.15, 13.01], [-2.05, 4.1, 15.02], [-4.1, 6.15, 16.51], [-4.1, 4.1, 17.7], [-2.05, 6.15, 17.7], [-2.05, 4.1, 18.88], [-4.1, 6.15, 20.37], [-2.05, 4.1, 22.39], [-4.1, 6.17, 23.87], [-4.1, 4.12, 25.02], [-2.05, 6.15, 25.08], [-2.08, 4.11, 26.25], [-4.2, 6.15, 27.82], [-2.05, 8.21, 7.46], [-4.1, 10.25, 9.07], [-4.1, 8.21, 10.28], [-2.05, 10.26, 10.28], [-2.05, 8.21, 11.5], [-4.1, 10.26, 13.01], [-2.05, 8.2, 15.02], [-4.1, 10.26, 16.51], [-4.1, 8.2, 17.7], [-2.05, 10.26, 17.7], [-2.05, 8.2, 18.88], [-4.1, 10.26, 20.37], [-2.05, 8.2, 22.39], [-4.12, 10.26, 23.91], [-4.11, 8.21, 25.09], [-2.06, 10.25, 25.08], [-2.04, 8.2, 26.25], [-4.07, 10.18, 27.96], [-6.15, 8.21, 7.46], [0.0, 2.05, 9.07], [-8.2, 8.21, 10.28], [-6.15, 10.26, 10.28], [-6.15, 8.21, 11.5], [0.0, 2.05, 13.01], [-6.15, 8.2, 15.02], [0.0, 2.05, 16.51], [0.0, 0.0, 17.7], [2.05, 2.05, 17.7], [-6.15, 8.2, 18.88], [0.0, 2.05, 20.37], [-6.15, 8.2, 22.39], [0.01, 2.06, 23.91], [0.0, 0.01, 25.1], [2.05, 2.05, 25.15], [-6.15, 8.17, 26.29], [-0.13, 2.09, 27.96], [2.05, 4.1, 7.46], [0.0, 6.15, 9.07], [0.01, 4.1, 10.28], [2.06, 6.15, 10.28], [2.05, 4.1, 11.5], [0.0, 6.15, 13.01], [2.05, 4.1, 15.02], [0.0, 6.15, 16.51], [0.0, 4.1, 17.7], [2.05, 6.15, 17.7], [2.05, 4.1, 18.88], [0.0, 6.15, 20.37], [2.05, 4.1, 22.39], [0.01, 6.14, 23.89], [0.01, 4.1, 25.12], [2.06, 6.14, 25.08], [2.05, 4.11, 26.31], [0.1, 6.2, 27.85], [2.05, 8.21, 7.46], [0.0, 10.25, 9.07], [0.01, 8.21, 10.28], [2.06, 10.26, 10.28], [2.05, 8.21, 11.5], [0.0, 10.26, 13.01], [2.05, 8.2, 15.02], [0.0, 10.26, 16.51], [0.0, 8.2, 17.7], [2.05, 10.26, 17.7], [2.05, 8.2, 18.88], [0.0, 10.26, 20.37], [2.05, 8.2, 22.39], [-0.01, 10.25, 23.85], [-0.0, 8.19, 25.03], [2.05, 10.25, 24.99], [2.06, 8.23, 26.21], [0.08, 10.16, 27.71], [2.05, 12.31, 7.46], [0.0, 14.36, 9.07], [0.01, 12.31, 10.28], [-6.15, 6.15, 10.28], [2.05, 12.31, 11.5], [0.0, 14.36, 13.01], [2.05, 12.31, 15.02], [0.0, 14.36, 16.51], [0.0, 12.31, 17.7], [2.05, 14.36, 17.7], [2.05, 12.31, 18.88], [0.0, 14.36, 20.37], [2.05, 12.31, 22.39], [-0.01, 14.37, 23.87], [-0.01, 12.3, 25.02], [2.04, 14.37, 25.05], [2.05, 12.3, 26.2], [-0.04, 14.23, 27.82], [-2.05, 12.31, 7.46], [4.11, 6.15, 9.07], [-4.1, 12.31, 10.28], [-2.05, 14.36, 10.28], [-2.05, 12.31, 11.5], [4.1, 6.15, 13.01], [-2.05, 12.31, 15.02], [4.1, 6.15, 16.51], [4.1, 4.1, 17.7], [6.15, 6.15, 17.7], [-2.05, 12.31, 18.88], [4.1, 6.15, 20.37], [-2.05, 12.31, 22.39], [4.1, 6.14, 23.88], [-4.11, 12.3, 25.12], [-2.05, 14.36, 25.06], [-2.02, 12.31, 26.25], [4.2, 6.25, 27.85], [6.15, 8.21, 7.46], [4.11, 10.25, 9.07], [4.11, 8.21, 10.28], [-2.05, 2.05, 10.28], [6.15, 8.21, 11.5], [4.1, 10.26, 13.01], [6.15, 8.2, 15.02], [4.1, 10.26, 16.51], [4.1, 8.2, 17.7], [-2.05, 2.05, 17.7], [6.15, 8.2, 18.88], [4.1, 10.26, 20.37], [6.15, 8.2, 22.39], [4.11, 10.26, 23.85], [4.12, 8.21, 25.04], [-2.04, 2.06, 25.07], [6.15, 8.21, 26.25], [4.03, 10.37, 27.71], [3.36, 8.97, 48.42], [1.13, 7.8, 48.64], [1.8, 6.26, 47.28], [5.11, 7.59, 47.24], [3.62, 6.55, 46.07], [-3.45, 12.48, 45.68], [3.11, 7.53, 43.81], [1.97, 9.82, 43.43], [1.76, 5.99, 42.25], [5.1, 7.8, 42.22], [2.97, 4.61, 41.04], [5.26, 5.77, 40.65], [3.62, 9.05, 38.76], [1.33, 7.89, 38.38], [1.81, 6.16, 37.2], [5.04, 7.63, 37.17], [3.61, 6.55, 35.99], [-3.46, 12.46, 35.6], [3.07, 7.54, 33.73], [1.96, 9.82, 33.32], [1.8, 5.92, 32.13], [5.12, 7.82, 32.21], [2.77, 4.46, 30.77], [4.99, 5.68, 30.92], [1.72, 4.05, 48.42], [-0.51, 2.88, 48.64], [0.16, 1.33, 47.28], [-4.74, 10.88, 47.24], [-6.23, 9.83, 46.07], [-5.09, 7.56, 45.68], [1.47, 2.61, 43.81], [0.33, 4.9, 43.43], [0.12, 1.07, 42.25], [-4.75, 11.08, 42.22], [-6.88, 7.89, 41.04], [-4.59, 9.05, 40.65], [1.97, 4.12, 38.76], [-0.31, 2.97, 38.38], [0.17, 1.24, 37.2], [-4.81, 10.92, 37.17], [-6.24, 9.83, 35.99], [-5.1, 7.53, 35.6], [1.46, 2.63, 33.74], [0.32, 4.9, 33.33], [0.21, 1.03, 32.14], [-4.78, 11.11, 32.13], [-7.03, 7.81, 30.76], [-4.76, 8.97, 30.83], [0.08, 15.54, 48.42], [6.05, 6.16, 48.64], [-1.48, 12.82, 47.28], [1.83, 14.16, 47.24], [0.34, 13.11, 46.07], [1.47, 10.84, 45.68], [-0.17, 14.09, 43.81], [6.89, 8.18, 43.43], [-1.52, 12.55, 42.25], [1.81, 14.36, 42.22], [-0.31, 11.18, 41.04], [1.97, 12.33, 40.65], [0.33, 15.61, 38.76], [-1.95, 14.46, 38.38], [-1.47, 12.72, 37.2], [1.76, 14.2, 37.17], [0.33, 13.11, 35.99], [1.46, 10.81, 35.6], [-0.14, 14.12, 33.72], [6.95, 8.19, 33.36], [-1.48, 12.53, 32.2], [1.82, 14.43, 32.09], [-0.55, 11.11, 30.81], [1.73, 12.23, 30.93], [-1.56, 10.61, 48.42], [-3.8, 9.44, 48.64], [-3.12, 7.9, 47.28], [0.19, 9.24, 47.24], [-1.31, 8.19, 46.07], [-0.17, 5.92, 45.68], [-1.81, 9.17, 43.81], [-2.96, 11.46, 43.43], [-3.17, 7.63, 42.25], [0.17, 9.44, 42.22], [-1.95, 6.25, 41.04], [0.33, 7.41, 40.65], [-1.31, 10.69, 38.76], [-3.59, 9.53, 38.38], [-3.11, 7.8, 37.2], [0.12, 9.28, 37.17], [-1.32, 8.19, 35.99], [-0.18, 5.89, 35.6], [-1.82, 9.18, 33.72], [-2.98, 11.46, 33.35], [-3.1, 7.57, 32.14], [0.14, 9.5, 32.1], [-2.15, 6.11, 30.79], [0.09, 7.31, 30.89], [-3.2, 5.69, 48.42], [2.77, 12.72, 48.64], [3.44, 11.18, 47.28], [-1.46, 4.31, 47.24], [-2.95, 3.26, 46.07], [6.39, 9.2, 45.68], [-3.45, 4.25, 43.81], [-4.6, 6.54, 43.43], [3.4, 10.91, 42.25], [-1.47, 4.52, 42.22], [4.61, 9.53, 41.04], [-1.31, 2.48, 40.65], [-2.95, 5.77, 38.76], [2.97, 12.82, 38.38], [3.45, 11.08, 37.2], [-1.52, 4.35, 37.17], [-2.96, 3.26, 35.99], [6.39, 9.17, 35.6], [-3.46, 4.25, 33.71], [-4.6, 6.54, 33.33], [3.47, 10.83, 32.14], [-1.48, 4.53, 32.11], [4.45, 9.33, 30.83], [-1.52, 2.36, 30.85]], "largest_force_eV_per_A": 0.066}, "run_times": ["structure search with the learned potential PET-MAD and D3 (264 atoms): 291 s on 16 vCPUs (Intel Xeon).", "r²SCAN+rVV10 potentials and edges of a bulk crystal in our DFT code, 2 runs (6 to 12 atoms): 7 to 11 s each on 16 vCPUs (AMD EPYC).", "HSE06 band edges of a bulk crystal in our DFT code (6 atoms): 23 s on 16 vCPUs (AMD EPYC).", "HSE06 band edges of a bulk crystal in our DFT code (12 atoms): 13 s on 16 vCPUs (AMD EPYC).", "r²SCAN+rVV10 relaxation of a slab in our DFT code, 3 runs (120 to 264 atoms): 201 to 2,535 s each on 16 vCPUs (AMD EPYC, Intel Xeon).", "r²SCAN+rVV10 single point of a slab in our DFT code, 3 runs (120 to 264 atoms): 71 to 556 s each on 16 vCPUs (AMD EPYC, Intel Xeon)."]}